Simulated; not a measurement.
{"reaction": "Mo(N(CH3)2)4 + SiH2Cl2 → MoH(N(CH3)2)3 + SiHCl2N(CH3)2", "what": "Exchange of ligands in the gas: N(CH3)2 on Mo changes places with H on the Si of SiH2Cl2.", "about": "One reaction of two uncharged molecules in the gas. The first is a precursor for atomic layer or chemical vapour deposition, a fragment of one or the product of its earlier exchanges, and the other a co-reactant, etchant, by-product or radical that it may meet. Such reactions run where doses overlap, and are only analogues of those on a surface. The reaction was listed by rule, so the same pair may react faster in another way, and its molecules may never have been made. Each is taken as a monomer, though some, such as BH3 and many of Al's, dimerise. Formulas show which atoms are joined, and no multiple bonds.", "method": {"program": "PySCF 2.15.1, in Gaussian basis sets with density fitting. Elements beyond Kr have scalar-relativistic core potentials, and lighter ones no relativity.", "search": "The learned potential OrbMol-v2 searched each molecule's shapes, conformers and spins. It sought the path from random guesses with the bonds half made, and by drawing the free molecules together, and followed each saddle down on both sides. Isomers of one complex are taken to interconvert freely.", "structures": "The lowest few forms of each molecule and the lowest path's saddles were relaxed in ωB97X-D3(BJ), in def2-TZVP with def2-SVP on C and H. So were that path's intermediates, and the reactants' complex and the deepest one where the potential binds them by over 34 kJ/mol, in one whole spin. That functional also gave the harmonic vibrations (by finite differences), the dipoles, the Mayer bond orders and the Hirshfeld charges, whose free atoms are spherical, spin-restricted Hartree–Fock ones. A structure that is marked as repeated is ωB97X-V's instead, as are its vibrations.", "energies": "Single points on those structures in def2-TZVPD, with no counterpoise correction. ωB97M-V is the main method, and each molecule has the spin that is lowest in it. Open shells are unrestricted, and so is a singlet saddle, pair's complex or molecule with a partly filled d shell, where ωB97X-D3(BJ) finds that lower. Those states were tested for stability only in that functional, from which the others start. The d⁰ molecules of Cr, Ru and Os were tested too, unless a doubt says otherwise, but are taken as open shells only where all four functionals prefer that by 8 kJ/mol or more, since exact exchange favours it. Other singlet molecules are restricted and untested. r²SCAN has no exact exchange, and usually puts barriers too low. Spin–orbit coupling is left out, but for the levels of free O, OH and halogen atoms, which are from separate first-order PBE0 runs in our DFT code.", "thermal_terms": "Ideal gases at 1 bar, of rigid rotors with unscaled harmonic vibrations, each in one conformer. The entropy of modes under about 100 cm⁻¹ is damped by Grimme's formula. All the methods share these terms."}, "known_errors": ["Against measurements on small molecules, ωB97M-V missed three of our five marks. Its reaction enthalpies are off by 7 kJ/mol on average (8%) in 27 cases with no transition metal, which passed, and by 20 (24%) in 14 with one, which missed. Its 16 rates of abstraction are off threefold on average, which passed. Its 12 other rates are off twentyfold, and their changes between like cases by 106%, which missed. The worst are its only two of transition metals: Ti(NMe2)4 with NH3 is ten million times too slow, for no known reason, and Fe(CO)4 with H2, which changes spin, 20,000 times too fast. Its 20 activation energies are off by 7 kJ/mol (42%), which missed. In that order CCSD(T), which lacks that Ti case, is off by 6%, 16%, elevenfold, eightfold and 21%. Four more cases have no calculated rate. Nearly all the rates are of silanes and germanes, and none is of Mo, W, Ru, Rh or Ir, nor of an exchange between centres, a silylation, an addition to an oxo or a transfer of O.", "In 47 random cases with a rate, most of them small, a separate search from other random starts gave one over ten times higher in 1 (2%), by 300,000 times, and over ten times lower in 2.", "DFT refines only the potential's lowest saddle for a stage, unless that fails. "], "molecules": {"Mo(N(CH3)2)4": {"spin": "singlet", "reacting_bonds": ["Mo–N 1.93 Å, order 0.96"], "charges_e": ["Mo +0.64"], "dipole_D": 0.0, "symmetry_number": 4}, "SiH2Cl2": {"spin": "singlet", "reacting_bonds": ["Si–H 1.47 Å, order 0.94"], "charges_e": ["Si +0.35"], "dipole_D": 1.23, "symmetry_number": 2}, "MoH(N(CH3)2)3": {"spin": "triplet", "other_spins_over_it_kJ_mol": {"singlet": {"ωB97M-V": 5.2, "PW6B95-D3(BJ)": 2.6, "PBE0-D3(BJ)": 12.9, "r²SCAN-D4": 16.4}}, "reacting_bonds": ["Mo–H 1.69 Å, order 0.92"], "charges_e": ["Mo +0.62"], "dipole_D": 2.11, "symmetry_number": 3}, "SiHCl2N(CH3)2": {"spin": "singlet", "reacting_bonds": ["Si–N 1.69 Å, order 1.24"], "charges_e": ["Si +0.37"], "dipole_D": 2.58, "symmetry_number": 1}}, "reaction_enthalpy_at_298_K_kJ_mol": {"ωB97M-V": 0.2, "PW6B95-D3(BJ)": 9.1, "PBE0-D3(BJ)": -0.3, "r²SCAN-D4": -2.9, "range": "12.0 kJ/mol, of values near zero", "signs": "differ"}, "of_which_zero_point_kJ_mol": -4.5, "reaction_entropy_at_298_K_J_mol_K": 54.3, "ωB97M-V_reaction_free_energy_at_1_bar_kJ_mol": {"100 °C": -19.8, "200 °C": -25.0, "300 °C": -30.2, "400 °C": -35.4}, "paths": [{"whole_spin": "singlet", "tries": 296, "path": "The lowest that one search found, which DFT didn't confirm whole, so it has no rate. A lower one may exist.", "another_search": "Those tries were in two searches, of which the other gave a path that DFT didn't confirm whole.", "stages": [{"no_saddle_in_DFT": "The potential has one between the reactants' complex and an intermediate with both the old and the new bonds. Its run crashed, or ran out of time or memory."}, {"repeated": "So it was repeated in ωB97X-V, which gave any structure and vibrations here. ", "saddle_between": "an intermediate with both the old and the new bonds and the products' complex, by descents on the potential, whose saddle is like this one", "imaginary_mode_cm-1": "93i", "enthalpy_over_the_free_reactants_at_298_K_kJ_mol": {"ωB97M-V": 0.0, "PW6B95-D3(BJ)": -3.3, "PBE0-D3(BJ)": -1.8, "r²SCAN-D4": 0.8, "range": "4.1 kJ/mol, of values near zero", "signs": "too near zero to tell"}, "of_which_zero_point_kJ_mol": 9.0, "entropy_at_298_K_J_mol_K": -205.3, "parting": ["Mo–N 2.38 Å, order 0.27", "Si–H 1.71 Å, order 0.47"], "forming": ["Mo–H 1.81 Å, order 0.50", "Si–N 1.80 Å, order 0.87"], "other_bonds_between_the_two": ["Mo–Si 2.98 Å, order 0.23"], "charge_on_the_first_reactants_atoms_e": 0.26, "structure_Å": "Mo 0.00 0.00 0.00; C 2.53 0.01 1.63; H 2.65 0.75 2.44; H 3.55 -0.31 1.33; H 2.01 -0.87 2.04; N 1.79 0.57 0.51; C 2.46 1.77 0.02; H 2.55 2.54 0.81; H 1.91 2.20 -0.83; H 3.49 1.54 -0.32; C -2.94 -0.74 -1.17; H -3.01 -1.69 -0.62; H -3.18 0.08 -0.48; H -3.68 -0.75 -1.99; N -1.57 -0.57 -1.69; C -1.22 -1.68 -2.60; H -1.89 -1.70 -3.48; H -1.29 -2.64 -2.07; H -0.18 -1.56 -2.95; C -0.66 -2.94 0.45; H -0.39 -3.49 1.38; H -1.66 -2.51 0.61; H -0.73 -3.70 -0.36; N 0.32 -1.91 0.17; C 1.61 -2.53 -0.11; H 2.37 -1.77 -0.35; H 1.97 -3.12 0.76; H 1.54 -3.23 -0.97; C -1.49 -0.11 2.63; H -1.45 -1.19 2.42; H -0.88 0.10 3.53; H -2.54 0.17 2.86; N -1.01 0.64 1.48; C -0.95 2.08 1.72; H -1.97 2.50 1.83; H -0.38 2.31 2.64; H -0.48 2.60 0.87; Cl -2.15 2.71 -1.59; Si -1.31 1.03 -2.47; H -0.04 1.22 -1.34; H -0.20 1.15 -3.44; Cl -2.81 0.85 -4.02"}]}, {"whole_spin": "triplet", "tries": 248, "path": "The lowest found, which DFT didn't confirm whole, so it has no rate. A lower one may exist.", "stages": [{"repeated": "So it was repeated in ωB97X-V, which gave any structure and vibrations here.", "no_barrier": "On the potential the free reactants can fall together into an intermediate with both the old and the new bonds with no barrier. ωB97X-V single points at 17 places on that approach, from +52 to +16 kJ/mol over those molecules in their lowest spins (with the zero of the first run), show none over 4 kJ/mol, though one between two of them wouldn't show, and that functional and basis tend to bind more than ωB97M-V does."}, {"no_saddle_in_DFT": "The potential has one between an intermediate with both the old and the new bonds and the products' complex. Its run crashed, or ran out of time or memory."}]}], "run_times": ["search over shapes, conformers and spins, with the learned potential OrbMol-v2, 2 runs (29 to 37 atoms): 200 to 236 s each on 16 vCPUs (AMD EPYC).", "ωB97X-D3(BJ) relaxations and vibrations, and single points in four functionals, in PySCF, 2 runs (29 to 37 atoms): 5,062 to 9,004 s each on 16 vCPUs (AMD EPYC).", "search over shapes, conformers and spins, with the learned potential OrbMol-v2, 2 runs (5 to 13 atoms): 13 to 41 s each on 4 vCPUs (AMD EPYC, Intel Xeon).", "ωB97X-D3(BJ) relaxations and vibrations, and single points in four functionals, in PySCF (5 atoms): 66 s on 4 vCPUs (AMD EPYC).", "ωB97X-D3(BJ) relaxations and vibrations, and single points in four functionals, in PySCF (13 atoms): 330 s on 8 vCPUs (AMD EPYC).", "search for a reaction's path, with the learned potential OrbMol-v2, 4 runs (42 atoms): 2,179 to 4,841 s each on 16 vCPUs (AMD EPYC, Intel Xeon).", "ωB97X-D3(BJ) saddle search and vibrations, and single points in four functionals, in PySCF, 2 runs (42 atoms): 10,755 to 49,770 s each on 32 vCPUs (AMD EPYC).", "a saddle search in PySCF, with no result as it passed its time limit, 3 runs: 60,004 s each on 32 vCPUs (AMD EPYC, Intel Xeon).", "a saddle search in PySCF, with no result as it passed its time limit, 2 runs: 60,004 s each on 60 vCPUs (AMD EPYC, Intel Xeon).", "ωB97X-D3(BJ) relaxation of a complex, its vibrations, and single points in four functionals, in PySCF, 4 runs (42 atoms): 14,981 to 25,390 s each on 32 vCPUs (AMD EPYC, Intel Xeon).", "ωB97X-V relaxation of a complex, its vibrations, and single points in four functionals, in PySCF, 2 runs (42 atoms): 16,421 to 33,122 s each on 32 vCPUs (AMD EPYC).", "ωB97X-V saddle search and vibrations, and single points in four functionals, in PySCF (42 atoms): 30,128 s on 32 vCPUs (AMD EPYC).", "ωB97X-D3(BJ) single points along a path, and a saddle search from its top, in PySCF (42 atoms): 42,808 s on 32 vCPUs (AMD EPYC).", "ωB97X-V single points along a path, in PySCF (42 atoms): 11,150 s on 32 vCPUs (AMD EPYC)."]}